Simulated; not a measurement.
{"formula": "Y2VPd9", "space_group": "P4/mmm", "property": "orbital make-up of the electronic states", "method": {"name": "r²SCAN, with Löwdin's projections of the states", "program": "our DFT code", "known_error": "In our tests on 61 crystals, our DFT code and VASP agreed within 0.05 eV on a centre and 1 point on a share nine times in ten, but another choice of orbitals often changes a share by 10 to 60% of itself, and typically moves a centre by 0.1 eV, or by 0.3 for an early metal's d and 0.7 for a metal's p."}, "notes": ["Our DFT code projects the states on free atoms' orbitals, made orthogonal by Löwdin's method, and our own script averages over energy, so counts and shares are approximate.", "A shell's centre is the mean energy of the middle 80% of its filled states, over all its element's atoms, and its marks are the means around their 10% and 90% points. Its count includes its share of the bonds, so a formally empty shell has one too.", "Energies are from the Fermi level, and states are counted down to −12 eV, or −17 for Y 4d and V 3d. A shell may have gaps between its marks, so its centre is a mean and needn't be a level. Weight in a distant band can pull a mark far out, and the centre too.", "Densities of states are of both spins, and are converged to about 5%, except beside narrow peaks and in dips. Those at the Fermi level are averaged over about 0.1 eV, so beside a steep edge they take in its tail.", "The rest of the states lies in shells that aren't named, such as most elements' outer s, or in no orbital, as between the atoms. Most metals' empty p shells aren't projected on, so their neighbours' counts and shares take in part of that weight.", "The d shell of Y is wide enough to take in part of the neighbours' states, so its weight in the filled states and at the Fermi level can be too high.", "The remaining notes are on the crystal's structure and ground state.", "r²SCAN can give a metal moments that are too large, or that the real one lacks, and can choose the wrong order."], "values": {"filled_shells": {"Y 4d": {"electrons_per_atom": 2.0, "centre_eV": -2.92, "lower_mark_eV": -4.6, "upper_mark_eV": -0.7}, "V 3d": {"electrons_per_atom": 3.6, "centre_eV": -2.07, "lower_mark_eV": -4.6, "upper_mark_eV": -0.3}, "Pd 4d": {"electrons_per_atom": 9.3, "centre_eV": -2.84, "lower_mark_eV": -4.5, "upper_mark_eV": -1.1}}, "states_at_the_fermi_level_per_eV_per_atom": 0.36, "mean_states_per_eV_per_atom_in_ranges_from_the_fermi_level": {"−1.5 to 0 eV": 0.95, "−0.3 to 0 eV": 0.52, "0 to 0.3 eV": 0.41, "0 to 1.5 eV": 0.35}, "shares_at_the_fermi_level_percent": {"V 3d": 38, "Pd 4d": 30, "Y 4d": 10, "the rest": 22}, "states_at_the_fermi_level_per_eV_per_atom_of_its_element": {"Y 4d": 0.21, "V 3d": 1.63, "Pd 4d": 0.14}}, "structure": {"cell": {"a": 4.024, "c": 12.055}, "sites": [["Y", "2g", 0, 0, 0.3285], ["V", "1a", 0, 0, 0], ["Pd", "1c", 0.5, 0.5, 0], ["Pd", "2e", 0, 0.5, 0.5], ["Pd", "2h", 0.5, 0.5, 0.3256], ["Pd", "4i", 0, 0.5, 0.1509]], "relaxed_in": "r²SCAN", "starting_structure": "a guess, made by putting other elements into a known structure and scaling its cell"}, "ground_state": {"method": "r²SCAN", "program": "our DFT code", "energy_above_hull_meV_per_atom": 9, "magnetic_order": "antiferromagnetic"}, "notes_on_the_results": {"notes": ["Within 1.5 eV of the Fermi level the density of states, per eV and atom and averaged over about 0.1 eV, is highest (1.32) at the lower end of that range. Within 1.5 eV of the Fermi level it is lowest (0.16) at +1.15 eV."]}, "run_times": {"this_property": ["Our DFT code, r²SCAN single point with density of states (24 atoms, 7×7×7 k-mesh, 12×12×12 k-mesh for the density of states, spin-polarised): 3.8 min on 16 vCPUs (AMD EPYC)."]}}